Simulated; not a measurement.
{"property": "ideal strength", "host": "GaAs", "load": {"sort": "tension", "direction": [1, 1, 1]}, "guest": "Fe", "site": "Ga", "cells": 8, "method": "r²SCAN in VASP 6.6.1 (a patched build), with plane waves and PAW.", "no_result": "The electrons didn't converge.", "run_times": ["r²SCAN relaxation of the crystal, in VASP, 2 runs (2 atoms): 92 to 220 s each on 16 vCPUs (AMD EPYC).", "r²SCAN relaxations of the crystal with its guest, in VASP, 2 runs (16 atoms): 3,022 to 5,553 s each on 32 vCPUs (AMD EPYC, Intel Xeon).", "r²SCAN relaxation of the crystal, in VASP (16 atoms): 8,140 s on 32 vCPUs (AMD EPYC).", "r²SCAN relaxations along the path, in VASP, 6 runs (16 atoms): 1,384 to 5,896 s each on 32 vCPUs (AMD EPYC).", "relaxations along the path, in VASP, with no result: 14,182 s on 32 vCPUs (Intel Xeon).", "r²SCAN relaxations along the path, in VASP, 3 runs (2 atoms): 482 to 1,261 s each on 16 vCPUs (AMD EPYC).", "r²SCAN phonons and stiffness of the unstrained crystal, in VASP (32 atoms): 3,883 s on 32 vCPUs (AMD EPYC).", "r²SCAN phonons and stiffness of the strained crystal, in VASP (32 atoms): 9,867 s on 32 vCPUs (AMD EPYC).", "PBEsol relaxation of the crystal, in VASP (16 atoms): 729 s on 32 vCPUs (Intel Xeon).", "PBEsol relaxations along the path, in VASP, 5 runs (16 atoms): 1,286 to 2,112 s each on 32 vCPUs (AMD EPYC).", "PBEsol relaxation of the crystal, in VASP (2 atoms): 13 s on 16 vCPUs (AMD EPYC).", "PBEsol relaxations along the path, in VASP (2 atoms): 256 s on 16 vCPUs (AMD EPYC).", "RPBE relaxation of the crystal, in VASP (16 atoms): 1,772 s on 32 vCPUs (AMD EPYC).", "RPBE relaxations along the path, in VASP, 5 runs (16 atoms): 1,235 to 2,458 s each on 32 vCPUs (AMD EPYC).", "RPBE relaxation of the crystal, in VASP (2 atoms): 30 s on 16 vCPUs (AMD EPYC).", "RPBE relaxations along the path, in VASP (2 atoms): 300 s on 16 vCPUs (AMD EPYC)."]}